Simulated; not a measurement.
{"formula": "MoNi3P2", "space_group": "Pmc2_1", "property": "orbital make-up of the electronic states", "method": {"name": "r²SCAN, with Löwdin's projections of the states", "program": "our DFT code", "known_error": "In our tests on 61 crystals, our DFT code and VASP agreed within 0.05 eV on a centre and 1 point on a share nine times in ten, but another choice of orbitals often changes a share by 10 to 60% of itself, and typically moves a centre by 0.1 eV, or by 0.3 for an early metal's d and 0.7 for a metal's p."}, "notes": ["Our DFT code projects the states on free atoms' orbitals, made orthogonal by Löwdin's method, and our own script averages over energy, so counts and shares are approximate.", "A shell's centre is the mean energy of the middle 80% of its filled states, over all its element's atoms, and its marks are the means around their 10% and 90% points. Its count includes its share of the bonds, so a formally empty shell has one too.", "Energies are from the Fermi level, and states are counted down to −12 eV, or −17 for Mo 4d and P 3p. A shell may have gaps between its marks, so its centre is a mean and needn't be a level. Weight in a distant band can pull a mark far out, and the centre too.", "Densities of states are of both spins, and are converged to about 5%, except beside narrow peaks and in dips. Those at the Fermi level are averaged over about 0.1 eV, so beside a steep edge they take in its tail.", "The rest of the states lies in shells that aren't named, such as most elements' outer s, or in no orbital, as between the atoms. Most metals' empty p shells aren't projected on, so their neighbours' counts and shares take in part of that weight."], "values": {"filled_shells": {"Mo 4d": {"electrons_per_atom": 5.6, "centre_eV": -3.19, "lower_mark_eV": -7.8, "upper_mark_eV": -0.4}, "Ni 3d": {"electrons_per_atom": 8.8, "centre_eV": -2.47, "lower_mark_eV": -4.7, "upper_mark_eV": -0.9}, "P 3p": {"electrons_per_atom": 3.7, "centre_eV": -5.82, "lower_mark_eV": -7.8, "upper_mark_eV": -2.7}}, "states_at_the_fermi_level_per_eV_per_atom": 0.4, "mean_states_per_eV_per_atom_in_ranges_from_the_fermi_level": {"−1.5 to 0 eV": 0.92, "−0.3 to 0 eV": 0.61, "0 to 0.3 eV": 0.23, "0 to 1.5 eV": 0.43}, "shares_at_the_fermi_level_percent": {"Ni 3d": 42, "Mo 4d": 41, "P 3p": 11, "the rest": 6}, "states_at_the_fermi_level_per_eV_per_atom_of_its_element": {"Mo 4d": 0.97, "Ni 3d": 0.33, "P 3p": 0.13}}, "structure": {"cell": {"a": 3.547, "b": 6.774, "c": 5.779}, "sites": [["Mo", "2a", 0, 0.0743, 0], ["Ni", "2a", 0, 0.327, 0.3918], ["Ni", "2b", 0.5, 0.1965, 0.6679], ["Ni", "2b", 0.5, 0.4055, 0.0618], ["P", "2a", 0, 0.3725, 0.7789], ["P", "2b", 0.5, 0.1304, 0.2905]], "relaxed_in": "r²SCAN", "starting_structure": "a guess, made by putting other elements into another crystal's structure, and relaxing or resizing it with learned potentials"}, "ground_state": {"method": "r²SCAN", "program": "our DFT code", "energy_above_hull_meV_per_atom": 0, "magnetic_order": "none"}, "notes_on_the_results": {"notes": ["Within 1.5 eV of the Fermi level the density of states, per eV and atom and averaged over about 0.1 eV, is highest (1.48) at −1.20 eV. It stays above half of that from −1.38 to −0.58 eV. Within 1.5 eV of the Fermi level it is lowest (0.21) at +0.20 eV."]}, "run_times": {"this_property": ["Our DFT code, r²SCAN single point with density of states (12 atoms, 360 k-points, 2,280-point k-mesh for the density of states): 64 s on 16 vCPUs (AMD EPYC)."]}}